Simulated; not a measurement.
{"reaction": "Si(CH3)4 + SiH4 → CH3Si(CH3)2SiH3 + CH4", "what": "Silylation in the gas: the SiH3 of SiH4 takes the place of CH3 on Si, and that leaves with its H.", "about": "One reaction of two uncharged molecules in the gas. The first is a precursor for atomic layer or chemical vapour deposition, a fragment of one or the product of its earlier exchanges, and the other a co-reactant, etchant, by-product or radical that it may meet. Such reactions run where doses overlap, and are only analogues of those on a surface. The reaction was listed by rule, so the same pair may react faster in another way, and its molecules may never have been made. Each is taken as a monomer, though some, such as BH3 and many of Al's, dimerise. Formulas show which atoms are joined, and no multiple bonds.", "method": {"program": "PySCF 2.15.1, in Gaussian basis sets with density fitting. Elements beyond Kr have scalar-relativistic core potentials, and lighter ones no relativity.", "search": "The learned potential OrbMol-v2 searched each molecule's shapes, conformers and spins. It sought the path from random guesses with the bonds half made, and by drawing the free molecules together, and followed each saddle down on both sides. Isomers of one complex are taken to interconvert freely.", "structures": "The lowest few forms of each molecule and the lowest path's saddles were relaxed in ωB97X-D3(BJ), in def2-TZVP with def2-SVP on C and H. So were that path's intermediates, and the reactants' complex and the deepest one where the potential binds them by over 34 kJ/mol, in one whole spin. That functional also gave the harmonic vibrations (by finite differences), the dipoles, the Mayer bond orders and the Hirshfeld charges, whose free atoms are spherical, spin-restricted Hartree–Fock ones.", "energies": "Single points on those structures in def2-TZVPD, with no counterpoise correction. ωB97M-V is the main method, and each molecule has the spin that is lowest in it. Open shells are unrestricted, and so is a singlet saddle, pair's complex or molecule with a partly filled d shell, where ωB97X-D3(BJ) finds that lower. Those states were tested for stability only in that functional, from which the others start. The d⁰ molecules of Cr, Ru and Os were tested too, unless a doubt says otherwise, but are taken as open shells only where all four functionals prefer that by 8 kJ/mol or more, since exact exchange favours it. Other singlet molecules are restricted and untested. r²SCAN has no exact exchange, and usually puts barriers too low. Spin–orbit coupling is left out, but for the levels of free O, OH and halogen atoms, which are from separate first-order PBE0 runs in our DFT code.", "CCSD(T)": "On restricted Hartree–Fock orbitals with a frozen core, in def2-TZVPP, plus MP2's change on going to def2-QZVPP. It isn't extrapolated to a complete basis. Transition metals' outer s and p shells, and the d shells of Ga to Br and In to I, are correlated in these valence bases with no counterpoise correction, which overbinds their saddles and complexes (by up to 26 kJ/mol, or 39%, in a few tests in MP2).", "thermal_terms": "Ideal gases at 1 bar, of rigid rotors with unscaled harmonic vibrations, each in one conformer. The entropy of modes under about 100 cm⁻¹ is damped by Grimme's formula. All the methods share these terms.", "rates": "Transition-state theory from the free reactants over each saddle, with Eckart's tunnelling. That is in series with their meeting, as hard spheres 5 Å across, and with the products' parting, by detailed balance with such a meeting (or for a single product, with its falling apart at kT/h). They're forward rates, in the limit of high pressure, with any complex in a steady state. An error of 10 kJ/mol changes one eightfold at 300 °C. The shared entropies' error can be tenfold too, and isn't in the spread."}, "known_errors": ["Against measurements on small molecules, ωB97M-V missed three of our five marks. Its reaction enthalpies are off by 7 kJ/mol on average (8%) in 27 cases with no transition metal, which passed, and by 20 (24%) in 14 with one, which missed. Its 16 rates of abstraction are off threefold on average, which passed. Its 12 other rates are off twentyfold, and their changes between like cases by 106%, which missed. The worst are its only two of transition metals: Ti(NMe2)4 with NH3 is ten million times too slow, for no known reason, and Fe(CO)4 with H2, which changes spin, 20,000 times too fast. Its 20 activation energies are off by 7 kJ/mol (42%), which missed. In that order CCSD(T), which lacks that Ti case, is off by 6%, 16%, elevenfold, eightfold and 21%. Four more cases have no calculated rate. Nearly all the rates are of silanes and germanes, and none is of Mo, W, Ru, Rh or Ir, nor of an exchange between centres, a silylation, an addition to an oxo or a transfer of O.", "In 47 random cases with a rate, most of them small, a separate search from other random starts gave one over ten times higher in 1 (2%), by 300,000 times, and over ten times lower in 2.", "DFT refines only the potential's lowest saddle for a stage, unless that fails. "], "molecules": {"Si(CH3)4": {"spin": "singlet", "reacting_bonds": ["Si–C 1.88 Å, order 1.12"], "charges_e": ["Si +0.39"], "dipole_D": 0.0, "symmetry_number": 12}, "SiH4": {"spin": "singlet", "reacting_bonds": ["H–Si 1.48 Å, order 0.96"], "dipole_D": 0.0, "symmetry_number": 12}, "CH3Si(CH3)2SiH3": {"spin": "singlet", "reacting_bonds": ["Si–Si 2.33 Å, order 0.93"], "charges_e": ["Si +0.29"], "dipole_D": 1.33, "symmetry_number": 3}, "CH4": {"spin": "singlet", "reacting_bonds": ["H–C 1.10 Å, order 1.00"], "dipole_D": 0.0, "symmetry_number": 12}}, "reaction_enthalpy_at_298_K_kJ_mol": {"ωB97M-V": 10.8, "PW6B95-D3(BJ)": -0.5, "PBE0-D3(BJ)": -4.7, "r²SCAN-D4": 0.7, "CCSD(T)": 6.1, "range": "15.5 kJ/mol, of values near zero", "signs": "differ"}, "of_which_zero_point_kJ_mol": 4.5, "reaction_entropy_at_298_K_J_mol_K": 18.1, "ωB97M-V_reaction_free_energy_at_1_bar_kJ_mol": {"100 °C": 4.3, "200 °C": 2.9, "300 °C": 1.6, "400 °C": 0.4}, "paths": [{"whole_spin": "singlet", "tries": 128, "path": "The lowest found. A lower one may exist.", "stages": [{"saddle_between": "the reactants' complex and the products' complex, by descents on the potential, whose saddle is like this one", "imaginary_mode_cm-1": "1062i", "enthalpy_over_the_free_reactants_at_298_K_kJ_mol": {"ωB97M-V": 328.7, "PW6B95-D3(BJ)": 315.3, "PBE0-D3(BJ)": 299.2, "r²SCAN-D4": 303.0, "CCSD(T)": 334.9, "range": "35.7 kJ/mol, 11% of their mean size", "signs": "agree"}, "of_which_zero_point_kJ_mol": -0.8, "entropy_at_298_K_J_mol_K": -119.9, "parting": ["Si–C 2.23 Å, order 0.49", "H–Si 2.08 Å, order 0.29"], "forming": ["Si–Si 2.84 Å, order 0.44", "H–C 1.29 Å, order 0.46"], "other_bonds_between_the_two": ["Si–H 1.71 Å, order 0.28"], "charge_on_the_first_reactants_atoms_e": 0.22, "structure_Å": "C 0.00 0.00 0.00; H -0.99 0.28 0.39; H 0.32 -0.90 0.55; H 0.71 0.80 0.25; Si -0.01 -0.46 -1.84; C -1.36 -1.74 -1.94; H -1.55 -2.19 -0.95; H -1.12 -2.54 -2.66; H -2.29 -1.27 -2.28; C -0.68 1.63 -2.23; H 0.17 2.11 -1.72; H -1.57 1.58 -1.59; H -0.93 2.21 -3.13; C 1.80 -0.78 -2.20; H 2.34 -1.00 -1.27; H 2.25 0.12 -2.65; H 1.93 -1.61 -2.90; Si -0.19 -0.61 -4.68; H 0.24 -2.04 -4.82; H 0.76 0.15 -5.56; H -1.51 -0.53 -5.40; H -0.45 0.66 -3.05"}]}], "rates": {"°C": [100, 200, 300, 400], "log10_rate_constant_cm3_per_molecule_and_s": {"ωB97M-V": [-58.4, -48.7, -42.3, -37.7], "PW6B95-D3(BJ)": [-56.5, -47.2, -41.0, -36.7], "PBE0-D3(BJ)": [-54.3, -45.4, -39.6, -35.4], "r²SCAN-D4": [-54.8, -45.8, -39.9, -35.7], "CCSD(T)": [-59.2, -49.3, -42.8, -38.2], "range": [4.9, 3.9, 3.2, 2.8]}, "ωB97M-V_log10_chance_per_collision": [-49.0, -39.4, -33.0, -28.5], "ωB97M-V_limited_at_300_°C_by": "a saddle", "ωB97M-V_tunnelling_factor_at_the_highest_saddle": [2.3, 1.6, 1.4, 1.3]}, "run_times": ["search over shapes, conformers and spins, with the learned potential OrbMol-v2, 4 runs (5 to 17 atoms): 9 to 30 s each on 4 vCPUs (AMD EPYC, Intel Xeon).", "ωB97X-D3(BJ) relaxations and vibrations, and single points in four functionals, in PySCF, 2 runs (17 atoms): 282 to 369 s each on 8 vCPUs (AMD EPYC).", "ωB97X-D3(BJ) relaxations and vibrations, and single points in four functionals, in PySCF, 2 runs (5 atoms): 15 to 24 s each on 4 vCPUs (AMD EPYC).", "search for a reaction's path, with the learned potential OrbMol-v2, 2 runs (22 atoms): 556 to 845 s each on 16 vCPUs (AMD EPYC).", "ωB97X-D3(BJ) saddle search and vibrations, and single points in four functionals, in PySCF (22 atoms): 872 s on 8 vCPUs (Intel Xeon).", "CCSD(T) in a triple-zeta basis, and MP2 in that and a quadruple-zeta one, in PySCF, 3 runs (17 to 22 atoms): 1,135 to 4,058 s each on 16 vCPUs (AMD EPYC).", "CCSD(T) in a triple-zeta basis, and MP2 in that and a quadruple-zeta one, in PySCF, 2 runs (5 atoms): 7 to 38 s each on 4 vCPUs (AMD EPYC)."]}